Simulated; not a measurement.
{"formula": "ScSiTe3", "space_group": "P-31m", "property": "orbital make-up of the electronic states", "method": {"name": "r²SCAN+rVV10, with Löwdin's projections of the states", "program": "our DFT code", "known_error": "In our tests on 61 crystals, our DFT code and VASP agreed within 0.05 eV on a centre and 1 point on a share nine times in ten, but another choice of orbitals often changes a share by 10 to 60% of itself, and typically moves a centre by 0.1 eV, or by 0.3 for an early metal's d and 0.7 for a metal's p."}, "notes": ["Our DFT code projects the states on free atoms' orbitals, made orthogonal by Löwdin's method, and our own script averages over energy, so counts and shares are approximate.", "A shell's centre is the mean energy of the middle 80% of its filled states, over all its element's atoms, and its marks are the means around their 10% and 90% points. Its count includes its share of the bonds, so a formally empty shell has one too.", "Energies are from the valence-band top, and states are counted down to −17 eV. A shell may have gaps between its marks, so its centre is a mean and needn't be a level. Weight in a distant band can pull a mark far out, and the centre too.", "The shares of the highest filled and the lowest empty state are means over any states that are degenerate with them. Those within 0.3 eV can differ, since a flatter band nearby can outweigh that state.", "The rest of the states lies in shells that aren't named, such as most elements' outer s, or in no orbital, as between the atoms. Most metals' empty p shells aren't projected on, so their neighbours' counts and shares take in part of that weight.", "The d shell of Sc is wide enough to take in part of the neighbours' states, so its weight in the filled states can be too high.", "These states are calculated without spin–orbit coupling, which would split Te 5p.", "The remaining notes are on the crystal's structure and ground state.", "Without spin–orbit coupling, a narrow gap in r²SCAN+rVV10 of a compound of Sb, Te, Hg or Tl can be too wide as well as too narrow.", "With spin–orbit coupling a gap in r²SCAN+rVV10 is usually too narrow, so it needn't be nearer the real one than the gap without."], "structure": {"cell": {"a": 7.023, "c": 7.161}, "sites": [["Sc", "2c", "1/3", "2/3", 0], ["Si", "2e", 0, 0, 0.1596], ["Te", "6k", 0.3433, 0, 0.2591]], "relaxed_in": "r²SCAN+rVV10", "starting_structure": "a guess, made by putting other elements into another crystal's structure, and relaxing or resizing it with learned potentials"}, "values": {"filled_shells": {"Sc 3d": {"electrons_per_atom": 1.6, "centre_eV": -1.82, "lower_mark_eV": null, "upper_mark_eV": -0.7}, "Si 3p": {"electrons_per_atom": 2.6, "centre_eV": null, "lower_mark_eV": null, "upper_mark_eV": -1.4}, "Te 5s": {"electrons_per_atom": 1.8, "centre_eV": -10.61, "lower_mark_eV": -11.8, "upper_mark_eV": -6.3}, "Te 5p": {"electrons_per_atom": 4.4, "centre_eV": -2.08, "lower_mark_eV": -4.4, "upper_mark_eV": -0.7}}, "shares_within_0.3_eV_of_the_valence_band_top_percent": {"Te 5p": 88, "Sc 3d": 5, "Si 3p": 3, "Te 5s": 1, "the rest": 4}, "shares_within_0.3_eV_of_the_conduction_band_bottom_percent": {"Sc 3d": 64, "Si 3p": 12, "Te 5p": 11, "Te 5s": 2, "the rest": 11}, "shares_of_the_highest_filled_state_percent": {"Te 5p": 88, "Sc 3d": 4, "Si 3p": 3, "the rest": 4}, "shares_of_the_lowest_empty_state_percent": {"Sc 3d": 59, "Si 3p": 16, "Te 5p": 10, "Te 5s": 2, "the rest": 13}}, "ground_state": {"method": "r²SCAN+rVV10", "program": "our DFT code", "energy_above_hull_meV_per_atom": 0, "magnetic_order": "none"}, "notes_on_the_results": {"notes": ["Part of Si 3p lies far down, among the s bands, which pull its lower mark down to −10.8 eV, and can pull its centre too, which comes out at −4.57 eV, so neither is given as a value.", "Part of Sc 3d lies far down, among the s bands, which pull its lower mark down to −6.6 eV, so that isn't given as a value."]}, "run_times": {"this_property": ["Our DFT code, r²SCAN+rVV10 single point with density of states (10 atoms, 100 k-points, 648-point k-mesh for the density of states): 19 s on 16 vCPUs (Intel Xeon)."]}}